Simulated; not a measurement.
{"material": "Cmcm Sr₃Sn₂O₇(100) on Fm-3m AgBr(100)", "family": "junctions of semiconductors and insulators", "design": {"substrate": "AgBr", "film": "Sr3Sn2O7", "fit": 1}, "method": "One abrupt interface between two stoichiometric slabs in vacuum, at 0 K, with the film strained to the substrate. Indices are on the axes of each space group's standard setting. Each crystal was relaxed beforehand in r²SCAN+rVV10 in VASP. The learned potential PET-MAD ranked its faces and endings, and with D3 chose the arrangement, and but for magnetic metals and some other magnets set the film's thinning and inner displacements and each slab's far face, which DFT holds as they are. r²SCAN+rVV10 in our DFT code (PAW, 480 eV, dipole correction) relaxed up to 6 Å on each side of the interface, and the same atoms of each slab alone, for up to three pairs of endings. The values are those of the pair with the highest work of separation less the cost of its two cuts, which is the potential's less what the bare slabs gain in DFT. Band edges are those of the unstrained bulk crystals in HSE06, plus any spin–orbit shift from r²SCAN in VASP, lined up by the atoms' potentials in each slab's middle, and followed to the interface along any field there.", "check_against_measurements": {"summary": "The valence offsets were compared with published measurements on 103 pairs, whatever face was measured, and the conduction offsets on 40, many of them derived from measured gaps. They were 0.91 and 0.93 eV off (root mean square). Half of the valence offsets were within 0.38 eV, but 19 missed by over 1 eV, and the worst by 3.9 eV. Sorted afterwards, those with a face that is said to be made neutral by a partly filled plane, or with a warning of a field, did no better than predicting no change, and those with a gap of over 6 eV were about 1.2 eV off. The work and the dipole are unchecked. About a fifth of the library was added after this comparison: most of its magnets, ordered alloys and semimetals, every crystal of over 24 atoms, and those with Pr, Nd or a noble gas.", "properties": {"valence offset": {"bar": "missed, with a mean error in a change of 0.92 eV, against a bar of 0.35 and 1.76 for predicting no change", "least_change_taken_as_resolved": "0.95 eV"}, "conduction offset": {"bar": "missed, with a mean error in a change of 0.70 eV, against a bar of 0.35 and 1.42 for predicting no change", "least_change_taken_as_resolved": "0.95 eV"}}}, "known_limit": "Our DFT code often warns that a k-mesh, which is shifted off Γ, lacks the crystal's symmetry. For 107 bulk crystals with that warning, the HSE06 gaps were within 0.1 eV of VASP's. Its effect on the slabs is untested.", "warnings": ["Nothing tests how far the two crystals would react in time, or whether this interface could be grown. Other faces, endings or oxygen contents can give very different values."], "substrate": {"formula": "AgBr", "space_group": "Fm-3m", "lattice_lengths_A": [5.74, 5.74, 5.74], "face": "(100)", "cells_in_the_ending": 1, "outer_planes_before_relaxing": "AgBr, AgBr at 2.9 Å", "on_the_relaxed_bare_face": "each element's outermost atom lies at a depth of 0.0 Å for Br and 0.4 Å for Ag", "hse06_gap_eV": 1.94, "r2scan_rvv10_gap_without_spin_orbit_coupling_eV": 1.24, "spin_orbit_coupling_included": true, "bare_ionisation_energy_eV": 6.05, "bare_electron_affinity_eV": 4.11}, "film": {"formula": "Sr3Sn2O7", "space_group": "Cmcm", "lattice_lengths_A": [20.533, 5.791, 5.709], "face": "(100)", "cells_in_the_ending": 1, "outer_planes_before_relaxing": "Sr₂O₂, Sn₂O₂ at 1.9 Å, O₂ at 2.3 Å", "on_the_relaxed_bare_face": "each element's outermost atom lies at a depth of 0.0 Å for O, 0.2 Å for Sr and 2.0 Å for Sn", "note": "The lattice lengths are the unstrained crystal's, and the bare levels the strained film's.", "hse06_gap_eV": 4.13, "r2scan_rvv10_gap_without_spin_orbit_coupling_eV": 3.16, "spin_orbit_coupling_included": true, "bare_ionisation_energy_eV": 5.33, "bare_electron_affinity_eV": 1.2}, "fit": "1 cell of Sr₃Sn₂O₇(100) on 2 of AgBr(100), with [010] along [001], in 32.9 Å² and 80 atoms; the film is strained by +0.5% and −0.9% in the plane and +0.4% along its normal", "values": {"valence_offset_eV": -1.7, "conduction_offset_eV": 0.49, "work_of_separation_J_per_m2": 0.94, "shortest_distance_across_A": 2.36, "interface_dipole_eV": -2.42, "alignment": "straddling (type I), with the lower conduction edge in AgBr and the higher valence edge in AgBr"}, "standard_errors": {}, "definitions": {"valence_offset_eV": "The film's valence edge less the substrate's.", "conduction_offset_eV": "The film's conduction edge less the substrate's.", "work_of_separation_J_per_m2": "The energy to part the interface into two relaxed slabs, with the film still strained.", "shortest_distance_across_A": "The shortest distance between an atom of the substrate and one of the film.", "interface_dipole_eV": "How far joining raises the film's levels against the substrate's, from where a common vacuum level puts them."}, "search": ["the learned potential PET-MAD, with D3's dispersion, relaxed 32 placings, and has a work of separation of 0.99 J/m² for this one", "AgBr ends, before relaxing and in one cell of its face, in AgBr, AgBr at 2.9 Å", "Sr₃Sn₂O₇ ends, before relaxing and in one cell of its face, in Sr₂O₂, Sn₂O₂ at 1.9 Å, O₂ at 2.3 Å"], "other_endings": [], "bonding": "shortest distance across 2.36 Å (O–Ag, the film's atom first); contacts within 1.17 times their covalent radii and 0.7 Å of both atoms' shortest: O–Ag 6.1 per nm² at 2.36 Å, Sr–Br 6.1 per nm² at 3.01 Å", "structure": {"cell_A": [[4.059, 4.059, 0.0], [-4.059, 4.059, 0.0], [0.0, 0.0, 56.0]], "symbols": "Ag Br Ag Br Ag Br Ag Br Ag Br Ag Br Ag Br Ag Br Ag Br Ag Br Ag Br Ag Br Ag Br Ag Br Ag Br Ag Br O O Sr Sr O O Sn Sn O O Sr Sr O O O O Sn Sn O O Sr Sr O O O O Sr Sr O O Sn Sn O O Sr Sr O O O O Sn Sn O O Sr Sr O O", "substrate_atoms": 32, "positions_from_the_learned_potential_A": [[2.03, 2.05, 7.63], [-0.0, 0.02, 7.33], [0.01, 0.01, 10.19], [2.04, 2.04, 10.41], [2.03, 2.03, 13.22], [0.0, 0.0, 13.22], [0.0, 0.0, 16.09], [2.03, 2.03, 16.09], [2.03, 2.03, 18.96], [0.0, 0.0, 18.96], [0.0, 0.0, 21.83], [2.03, 2.03, 21.83], [-2.02, 6.07, 24.65], [0.01, 8.1, 24.75], [4.03, 4.06, 28.02], [-2.01, 6.09, 27.47], [-2.03, 2.05, 7.63], [-0.0, 4.08, 7.33], [0.01, 4.07, 10.19], [-2.02, 2.04, 10.41], [-2.03, 2.03, 13.22], [0.0, 4.06, 13.22], [-0.0, 4.06, 16.09], [-2.03, 2.03, 16.09], [2.03, 6.09, 18.96], [-0.0, 4.06, 18.96], [-0.0, 4.06, 21.83], [2.03, 6.09, 21.83], [2.0, 6.03, 24.65], [-0.03, 4.01, 24.75], [-0.05, 4.05, 28.02], [1.99, 6.02, 27.48], [-1.79, 6.27, 48.67], [1.83, 5.79, 48.67], [-0.05, 8.0, 48.45], [0.09, 4.07, 48.45], [-2.02, 4.0, 46.92], [0.02, 1.98, 46.9], [-2.01, 6.02, 46.66], [2.06, 6.04, 46.66], [0.02, 6.02, 46.36], [2.06, 4.0, 46.35], [0.04, 4.02, 44.63], [0.01, 8.04, 44.63], [-1.74, 2.25, 44.64], [-2.27, 5.75, 44.64], [0.02, 6.03, 42.91], [2.05, 4.0, 42.92], [2.06, 6.03, 42.62], [-2.01, 6.03, 42.62], [-2.0, 4.0, 42.38], [0.02, 1.97, 42.39], [0.06, 4.03, 40.8], [-0.01, 8.02, 40.8], [1.84, 5.82, 40.59], [-1.8, 6.25, 40.59], [-3.83, 4.22, 38.4], [-0.18, 3.78, 38.4], [-2.04, 5.99, 38.2], [-1.97, 2.0, 38.2], [0.03, 6.03, 36.62], [2.05, 4.0, 36.61], [0.02, 8.05, 36.37], [0.03, 4.0, 36.37], [-2.01, 4.0, 36.08], [0.02, 1.97, 36.07], [2.11, 5.99, 34.37], [-1.97, 5.98, 34.37], [0.24, 4.31, 34.34], [-0.28, 7.84, 34.34], [-2.03, 3.74, 32.58], [0.28, 1.99, 32.59], [0.0, 4.03, 32.33], [-0.01, 8.07, 32.33], [-0.28, 6.05, 32.09], [2.03, 4.3, 32.1], [-2.08, 2.15, 30.5], [1.87, 2.04, 30.5], [-0.14, 3.73, 30.3], [-3.78, 4.17, 30.3]], "relaxed_positions_A": [[2.03, 2.05, 7.63], [-0.0, 0.02, 7.33], [0.01, 0.01, 10.19], [2.04, 2.04, 10.41], [2.03, 2.03, 13.22], [0.0, 0.0, 13.22], [0.0, 0.0, 16.09], [2.03, 2.03, 16.09], [2.03, 2.03, 18.96], [0.0, 0.0, 18.96], [0.0, 0.0, 21.83], [2.03, 2.03, 21.83], [-2.03, 6.07, 24.63], [0.0, 8.1, 24.76], [4.06, 4.07, 27.95], [-1.99, 6.09, 27.47], [-2.03, 2.05, 7.63], [-0.0, 4.08, 7.33], [0.01, 4.07, 10.19], [-2.02, 2.04, 10.41], [-2.03, 2.03, 13.22], [0.0, 4.06, 13.22], [0.0, 4.06, 16.09], [-2.03, 2.03, 16.09], [2.03, 6.09, 18.96], [0.0, 4.06, 18.96], [0.0, 4.06, 21.83], [2.03, 6.09, 21.83], [2.01, 6.06, 24.63], [-0.01, 4.03, 24.76], [-0.04, 4.03, 27.95], [2.0, 6.02, 27.47], [-1.79, 6.27, 48.65], [1.83, 5.79, 48.65], [-0.05, 8.0, 48.43], [0.09, 4.06, 48.43], [-2.02, 4.0, 46.9], [0.02, 1.98, 46.88], [-2.01, 6.02, 46.65], [2.06, 6.04, 46.65], [0.02, 6.02, 46.34], [2.06, 4.0, 46.33], [0.04, 4.02, 44.61], [0.01, 8.04, 44.62], [-1.74, 2.25, 44.62], [-2.27, 5.75, 44.62], [0.02, 6.03, 42.89], [2.05, 4.0, 42.9], [2.06, 6.03, 42.6], [-2.01, 6.02, 42.6], [-2.0, 4.0, 42.36], [0.02, 1.97, 42.37], [0.06, 4.03, 40.78], [-0.01, 8.02, 40.78], [1.84, 5.82, 40.57], [-1.8, 6.24, 40.57], [-3.83, 4.21, 38.39], [-0.18, 3.78, 38.39], [-2.04, 5.99, 38.18], [-1.97, 2.0, 38.18], [0.02, 6.03, 36.6], [2.05, 4.0, 36.59], [0.02, 8.05, 36.35], [0.03, 4.0, 36.35], [-2.01, 4.0, 36.06], [0.02, 1.97, 36.06], [2.11, 5.99, 34.34], [-1.97, 5.97, 34.34], [0.23, 4.31, 34.33], [-0.27, 7.84, 34.33], [-2.03, 3.75, 32.58], [0.27, 2.0, 32.58], [0.0, 4.04, 32.31], [-0.01, 8.08, 32.31], [-0.3, 6.05, 32.09], [2.03, 4.32, 32.1], [-2.09, 2.16, 30.47], [1.86, 2.05, 30.47], [-0.14, 3.74, 30.29], [-3.78, 4.17, 30.29]], "largest_force_eV_per_A": 0.015}, "run_times": ["structure search with the learned potential PET-MAD and D3 (80 atoms): 217 s on 16 vCPUs (AMD EPYC).", "r²SCAN+rVV10 potentials and edges of a bulk crystal in our DFT code, 2 runs (2 to 24 atoms): 5 to 11 s each on 16 vCPUs (AMD EPYC).", "HSE06 band edges of a bulk crystal in our DFT code (2 atoms): 5 s on 16 vCPUs (AMD EPYC).", "HSE06 band edges of a bulk crystal in our DFT code (24 atoms): 8 s on 60 vCPUs (AMD EPYC).", "r²SCAN+rVV10 relaxation of a slab in our DFT code, 3 runs (32 to 80 atoms): 29 to 470 s each on 16 vCPUs (AMD EPYC, Intel Xeon).", "r²SCAN+rVV10 single point of a slab in our DFT code, 3 runs (32 to 80 atoms): 23 to 186 s each on 16 vCPUs (Intel Xeon)."]}